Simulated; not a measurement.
{"material": "P-3m1 Ta₂C(0001) on P6₃/mmc BN(0001)", "family": "metals on semiconductors and insulators", "design": {"substrate": "BN", "film": "Ta2C", "fit": 1}, "method": "One abrupt interface between two stoichiometric slabs in vacuum, at 0 K, with the film strained to the substrate. Indices are on the axes of each space group's standard setting. Each crystal was relaxed beforehand in r²SCAN+rVV10 in VASP. The learned potential PET-MAD ranked its faces and endings, and with D3 chose the arrangement, and but for magnetic metals and some other magnets set the film's thinning and inner displacements and each slab's far face, which DFT holds as they are. r²SCAN+rVV10 in our DFT code (PAW, 480 eV, dipole correction) relaxed up to 6 Å on each side of the interface, and the same atoms of each slab alone, for up to three pairs of endings. The values are those of the pair with the highest work of separation less the cost of its two cuts, which is the potential's less what the bare slabs gain in DFT. Band edges are those of the unstrained bulk crystals in HSE06, plus any spin–orbit shift from r²SCAN in VASP, lined up by the atoms' potentials in each slab's middle, and followed to the interface along any field there.", "check_against_measurements": {"summary": "The barriers were compared with published measurements on 249 pairs, whatever face was measured and with a pair's two barriers related by its measured gap, and were 0.45 eV off for electrons and 0.53 for holes (root mean square), with the largest misses on wide gaps. Their differences between two substrates under one metal beat predicting none, though for electrons only narrowly without the gaps of over 5 eV, but those between two metals on one substrate didn't: they were 0.44 eV off against 0.38, though 70% of those measured at 0.2 eV or more had the right sign. The works were compared with those of 62 pairs, mostly from liquid drops on ceramics or glass and then raised by 28% (the median by which the solid metals' calculated surface energies exceed their liquids' measured surface tensions), and were 0.76 J/m² too high on average, most of all on nitrides, SiC and diamond, and their differences were worse than predicting none (1.04 against 0.54 J/m²). The dipole is unchecked. Where two metals' barriers were calculated to differ by 0.65 eV or more, the measured difference was typically a third of that, so a ranking of metals is the calculation's, and may not hold in real contacts. The 25 electron barriers that were calculated at 0.6 eV or less, with 1.5 eV or more for holes, were 0.5 eV too low on average. About a fifth of the library was added after this comparison: most of its magnets, ordered alloys and semimetals, every crystal of over 24 atoms, and those with Pr, Nd or a noble gas. Eleven electron barriers with those metals, seven of them Cr's, were then 0.77 eV off, or 0.43 without Cr on BN, which was 2.2 eV too low. Three more were stopped unfinished.", "properties": {"electron barrier": {"bar": "missed, with an error in a change of substrate of 0.63 eV, against a bar of 0.40 and 1.31 for predicting no change", "least_change_taken_as_resolved": "0.65 eV"}, "hole barrier": {"bar": "missed, with an error in a change of substrate of 0.80 eV, against a bar of 0.40 and 1.71 for predicting no change", "least_change_taken_as_resolved": "0.8 eV"}}, "failed": {"a barrier's change between two metals on one substrate": "an error of 0.44 eV, against a bar of 0.40 and 0.38 for predicting no change", "work of separation": "an error in a change of 1.04 J/m², against a bar of 0.45 and 0.54 for predicting no change"}}, "known_limit": "Against measurements of liquid metals on crystals with a gap, this method's works of separation did worse than predicting no change. They are those of ideal, clean faces, and can be many times the measured ones, above all on diamond, SiC and nitrides.", "warnings": ["Nothing tests how far the two crystals would react in time, or whether this interface could be grown. Other faces, endings or oxygen contents can give very different values."], "substrate": {"formula": "BN", "space_group": "P6_3/mmc", "lattice_lengths_A": [2.502, 2.502, 6.471], "face": "(0001)", "cells_in_the_ending": 1, "outer_planes_before_relaxing": "BN, BN at 3.2 Å", "on_the_relaxed_bare_face": "each element's outermost atom lies at a depth of 0.0 Å for B and 0.0 Å for N", "hse06_gap_eV": 5.52, "r2scan_rvv10_gap_without_spin_orbit_coupling_eV": 4.72, "spin_orbit_coupling_included": false, "bare_ionisation_energy_eV": 6.58, "bare_electron_affinity_eV": 1.07}, "film": {"formula": "Ta2C", "space_group": "P-3m1", "lattice_lengths_A": [3.103, 3.103, 4.935], "face": "(0001)", "cells_in_the_ending": 1, "outer_planes_before_relaxing": "Ta, C at 1.3 Å, Ta at 2.5 Å", "on_the_relaxed_bare_face": "each element's outermost atom lies at a depth of 0.0 Å for Ta and 1.3 Å for C", "note": "The lattice lengths are the unstrained crystal's, and the bare levels the strained film's.", "bare_work_function_eV": 5.08}, "fit": "9 cells of Ta₂C(0001) on 13 of BN(0001), with [1-210] along [7-5-20], in 70.5 Å² and 237 atoms; the film is strained by −3.1% and −3.1% in the plane and +2.3% along its normal", "values": {"electron_barrier_eV": 2.61, "hole_barrier_eV": 2.91, "work_of_separation_J_per_m2": 0.8, "shortest_distance_across_A": 2.24, "interface_dipole_eV": 1.4}, "standard_errors": {}, "definitions": {"electron_barrier_eV": "The substrate's conduction edge less the Fermi level.", "hole_barrier_eV": "The Fermi level less the substrate's valence edge.", "work_of_separation_J_per_m2": "The energy to part the interface into two relaxed slabs, with the film still strained.", "shortest_distance_across_A": "The shortest distance between an atom of the substrate and one of the film.", "interface_dipole_eV": "How far joining raises the film's levels against the substrate's, from where a common vacuum level puts them."}, "search": ["the learned potential PET-MAD, with D3's dispersion, relaxed 32 placings, and has a work of separation of 0.53 J/m² for this one", "BN ends, before relaxing and in one cell of its face, in BN, BN at 3.2 Å", "Ta₂C ends, before relaxing and in one cell of its face, in Ta, C at 1.3 Å, Ta at 2.5 Å"], "other_endings": [], "bonding": "shortest distance across 2.24 Å (Ta–N, the film's atom first); contacts within 1.17 times their covalent radii and 0.7 Å of both atoms' shortest: Ta–N 14.2 per nm² at 2.24–2.78 Å, Ta–B 28.4 per nm² at 2.54–2.95 Å", "structure": {"cell_A": [[-2.502, 8.668, 0.0], [-6.256, -6.501, 0.0], [0.0, 0.0, 44.8]], "symbols": "B N B N B N B N B N B N B N B N B N B N B N B N B N B N B N B N B N B N B N B N B N B N B N B N B N B N B N B N B N B N B N B N B N B N B N B N B N B N B N B N B N B N B N B N B N B N B N B N B N B N B N B N B N B N B N B N B N B N B N B N B N B N B N B N B N B N B N B N B N B N B N B N B N B N B N B N B N B N Ta C Ta Ta C Ta Ta C Ta Ta C Ta Ta C Ta Ta C Ta Ta C Ta Ta C Ta Ta C Ta Ta C Ta Ta C Ta Ta C Ta Ta C Ta Ta C Ta Ta C Ta Ta C Ta Ta C Ta Ta C Ta Ta C Ta Ta C Ta Ta C Ta Ta C Ta Ta C Ta Ta C Ta Ta C Ta Ta C Ta Ta C Ta", "substrate_atoms": 156, "positions_from_the_learned_potential_A": [[-4.99, -2.89, 6.6], [-3.74, -3.61, 6.6], [-3.76, -3.62, 9.92], [-5.01, -2.9, 9.92], [-5.0, -2.89, 13.29], [-3.75, -3.61, 13.29], [-3.75, -3.61, 16.52], [-5.0, -2.89, 16.52], [-5.0, -2.88, 19.84], [-3.75, -3.6, 19.87], [-3.76, -3.59, 23.29], [-5.01, -2.88, 22.91], [-6.24, -0.72, 6.6], [-4.99, -1.44, 6.6], [-5.01, -1.45, 9.92], [-6.27, -0.73, 9.92], [-6.26, -0.72, 13.29], [-5.0, -1.44, 13.29], [-5.0, -1.44, 16.52], [-6.26, -0.72, 16.52], [-6.25, -0.71, 19.85], [-5.0, -1.44, 19.86], [-5.06, -1.46, 23.09], [-6.34, -0.76, 23.17], [-7.49, 1.44, 6.6], [-6.24, 0.72, 6.6], [-6.27, 0.71, 9.92], [-7.52, 1.44, 9.92], [-7.51, 1.44, 13.29], [-6.26, 0.72, 13.29], [-6.26, 0.72, 16.52], [-7.51, 1.44, 16.52], [-7.5, 1.45, 19.9], [-6.25, 0.73, 19.9], [-6.33, 0.69, 23.57], [-7.57, 1.5, 23.38], [-3.74, -0.72, 6.6], [-2.49, -1.44, 6.6], [-2.51, -1.45, 9.92], [-3.76, -0.73, 9.92], [-3.75, -0.72, 13.29], [-2.5, -1.44, 13.29], [-2.5, -1.44, 16.52], [-3.75, -0.72, 16.52], [-3.75, -0.71, 19.88], [-2.5, -1.44, 19.88], [-2.52, -1.44, 23.29], [-3.8, -0.78, 23.22], [-4.99, 1.44, 6.6], [-3.74, 0.72, 6.6], [-3.76, 0.71, 9.92], [-5.01, 1.44, 9.92], [-5.0, 1.44, 13.29], [-3.75, 0.72, 13.29], [-3.75, 0.72, 16.52], [-5.0, 1.44, 16.52], [-5.0, 1.45, 19.89], [-3.75, 0.73, 19.88], [-3.76, 0.7, 23.36], [-5.03, 1.39, 23.38], [-6.24, 3.61, 6.6], [-4.99, 2.89, 6.6], [-5.01, 2.88, 9.92], [-6.27, 3.6, 9.92], [-6.26, 3.61, 13.29], [-5.0, 2.89, 13.29], [-5.0, 2.89, 16.52], [-6.26, 3.61, 16.52], [-6.25, 3.62, 19.89], [-5.0, 2.9, 19.89], [-4.96, 2.86, 23.54], [-6.21, 3.64, 23.35], [-2.49, 1.44, 6.6], [-1.23, 0.72, 6.6], [-1.26, 0.71, 9.92], [-2.51, 1.44, 9.92], [-2.5, 1.44, 13.29], [-1.25, 0.72, 13.29], [-1.25, 0.72, 16.52], [-2.5, 1.44, 16.52], [-2.5, 1.45, 19.85], [-1.25, 0.73, 19.86], [-1.26, 0.76, 23.04], [-2.52, 1.43, 22.98], [-3.74, 3.61, 6.6], [-2.49, 2.89, 6.6], [-2.51, 2.88, 9.92], [-3.76, 3.6, 9.92], [-3.75, 3.61, 13.29], [-2.5, 2.89, 13.29], [-2.5, 2.89, 16.52], [-3.75, 3.61, 16.52], [-3.75, 3.62, 19.85], [-2.5, 2.9, 19.81], [-2.49, 2.87, 22.88], [-3.7, 3.58, 23.15], [-4.99, 5.78, 6.6], [-3.74, 5.06, 6.6], [-3.76, 5.05, 9.92], [-5.01, 5.77, 9.92], [-5.0, 5.78, 13.29], [-3.75, 5.06, 13.29], [-3.75, 5.06, 16.52], [-5.0, 5.78, 16.52], [-5.0, 5.79, 19.87], [-3.75, 5.06, 19.86], [-3.75, 5.03, 23.11], [-4.97, 5.78, 23.22], [-6.24, -5.06, 6.6], [-7.49, 2.89, 6.6], [-7.52, 2.88, 9.92], [-6.27, -5.07, 9.92], [-6.26, -5.06, 13.29], [-7.51, 2.89, 13.29], [-7.51, 2.89, 16.52], [-6.26, -5.06, 16.52], [-6.25, -5.05, 19.85], [-7.5, 2.9, 19.89], [-7.53, 2.96, 23.51], [-6.27, -4.98, 23.11], [-1.23, 3.61, 6.6], [-6.24, -3.61, 6.6], [-6.27, -3.62, 9.92], [-1.26, 3.6, 9.92], [-1.25, 3.61, 13.29], [-6.26, -3.61, 13.29], [-6.26, -3.61, 16.52], [-1.25, 3.61, 16.52], [-1.25, 3.62, 19.8], [-6.25, -3.6, 19.81], [-6.27, -3.58, 22.84], [-1.27, 3.62, 22.61], [-2.49, 5.78, 6.6], [-7.49, -1.44, 6.6], [-7.52, -1.45, 9.92], [-2.51, 5.77, 9.92], [-2.5, 5.78, 13.29], [-7.51, -1.44, 13.29], [-7.51, -1.44, 16.52], [-2.5, 5.78, 16.52], [-2.5, 5.79, 19.85], [-7.5, -1.44, 19.82], [-7.56, -1.46, 22.92], [-2.54, 5.8, 23.05], [-1.23, -0.72, 6.6], [-2.49, 7.22, 6.6], [-2.51, 7.21, 9.92], [-1.26, -0.73, 9.92], [-1.25, -0.72, 13.29], [-2.5, 7.22, 13.29], [-2.5, 7.22, 16.52], [-1.25, -0.72, 16.52], [-1.25, -0.72, 19.88], [-2.5, 7.23, 19.89], [-2.55, 7.25, 23.36], [-1.3, -0.67, 23.14], [-6.23, 2.22, 38.2], [-6.65, 0.53, 36.9], [-7.9, 1.74, 35.6], [-6.23, 2.22, 33.15], [-6.65, 0.53, 31.86], [-7.9, 1.73, 30.57], [-6.23, 2.22, 28.16], [-6.62, 0.5, 26.91], [-7.85, 1.65, 25.63], [-0.4, 0.77, 38.2], [-3.31, 7.76, 36.9], [-2.06, 0.29, 35.6], [-0.39, 0.77, 33.15], [-3.31, 7.75, 31.86], [-2.06, 0.29, 30.57], [-0.42, 0.76, 28.12], [-3.33, 7.73, 26.82], [-2.06, 0.28, 25.5], [-3.31, 1.5, 38.2], [-3.73, -0.19, 36.9], [-4.98, 1.02, 35.6], [-3.31, 1.49, 33.15], [-3.73, -0.19, 31.86], [-4.98, 1.01, 30.57], [-3.3, 1.5, 28.13], [-3.7, -0.19, 26.83], [-4.96, 1.09, 25.63], [-4.57, -3.56, 38.2], [-7.48, 3.42, 36.9], [-6.23, -4.04, 35.6], [-4.56, -3.56, 33.15], [-7.48, 3.42, 31.86], [-6.23, -4.05, 30.57], [-4.57, -3.55, 28.12], [-7.52, 3.4, 26.9], [-6.25, -4.15, 25.53], [-1.23, 3.66, 38.2], [-1.65, 1.98, 36.9], [-2.9, 3.18, 35.6], [-1.23, 3.66, 33.15], [-1.64, 1.97, 31.86], [-2.9, 3.18, 30.57], [-1.23, 3.66, 28.08], [-1.67, 1.98, 26.79], [-2.98, 3.24, 25.54], [-4.15, 4.39, 38.2], [-4.56, 2.7, 36.9], [-5.81, 3.9, 35.6], [-4.15, 4.38, 33.15], [-4.56, 2.7, 31.86], [-5.82, 3.9, 30.57], [-4.14, 4.41, 28.12], [-4.57, 2.74, 26.9], [-5.91, 3.89, 25.61], [-5.4, -0.67, 38.2], [-5.82, -2.36, 36.9], [-7.07, -1.15, 35.6], [-5.4, -0.67, 33.15], [-5.82, -2.36, 31.86], [-7.07, -1.16, 30.57], [-5.38, -0.69, 28.13], [-5.8, -2.39, 26.79], [-6.96, -1.13, 25.53], [-2.06, 6.55, 38.2], [-2.48, 4.87, 36.9], [-3.73, 6.07, 35.6], [-2.06, 6.55, 33.15], [-2.48, 4.86, 31.86], [-3.73, 6.07, 30.57], [-2.07, 6.53, 28.13], [-2.46, 4.88, 26.79], [-3.72, 6.07, 25.5], [-2.48, -1.39, 38.2], [-5.4, 5.59, 36.9], [-4.15, -1.87, 35.6], [-2.48, -1.4, 33.15], [-5.4, 5.59, 31.86], [-4.15, -1.88, 30.57], [-2.48, -1.4, 28.11], [-5.41, 5.6, 26.81], [-4.13, -1.85, 25.52]], "relaxed_positions_A": [[-4.99, -2.89, 6.6], [-3.74, -3.61, 6.6], [-3.76, -3.62, 9.92], [-5.01, -2.9, 9.92], [-5.0, -2.89, 13.29], [-3.75, -3.61, 13.29], [-3.75, -3.61, 16.52], [-5.0, -2.89, 16.52], [-5.05, -2.87, 19.8], [-3.8, -3.59, 19.81], [-3.92, -3.54, 23.21], [-5.13, -2.83, 22.76], [-6.24, -0.72, 6.6], [-4.99, -1.44, 6.6], [-5.01, -1.45, 9.92], [-6.27, -0.73, 9.92], [-6.26, -0.72, 13.29], [-5.0, -1.44, 13.29], [-5.0, -1.44, 16.52], [-6.26, -0.72, 16.52], [-6.3, -0.7, 19.78], [-5.05, -1.42, 19.79], [-5.19, -1.42, 23.09], [-6.46, -0.71, 23.23], [-7.49, 1.44, 6.6], [-6.24, 0.72, 6.6], [-6.27, 0.71, 9.92], [-7.52, 1.44, 9.92], [-7.51, 1.44, 13.29], [-6.26, 0.72, 13.29], [-6.26, 0.72, 16.52], [-7.51, 1.44, 16.52], [-7.55, 1.46, 19.82], [-6.3, 0.74, 19.81], [-6.41, 0.75, 23.58], [-7.66, 1.55, 23.4], [-3.74, -0.72, 6.6], [-2.49, -1.44, 6.6], [-2.51, -1.45, 9.92], [-3.76, -0.73, 9.92], [-3.75, -0.72, 13.29], [-2.5, -1.44, 13.29], [-2.5, -1.44, 16.52], [-3.75, -0.72, 16.52], [-3.8, -0.7, 19.79], [-2.55, -1.42, 19.83], [-2.64, -1.33, 23.29], [-3.93, -0.7, 23.13], [-4.99, 1.44, 6.6], [-3.74, 0.72, 6.6], [-3.76, 0.71, 9.92], [-5.01, 1.44, 9.92], [-5.0, 1.44, 13.29], [-3.75, 0.72, 13.29], [-3.75, 0.72, 16.52], [-5.0, 1.44, 16.52], [-5.05, 1.47, 19.79], [-3.8, 0.74, 19.77], [-3.87, 0.78, 23.05], [-5.12, 1.44, 23.26], [-6.24, 3.61, 6.6], [-4.99, 2.89, 6.6], [-5.01, 2.88, 9.92], [-6.27, 3.6, 9.92], [-6.26, 3.61, 13.29], [-5.0, 2.89, 13.29], [-5.0, 2.89, 16.52], [-6.26, 3.61, 16.52], [-6.3, 3.63, 19.81], [-5.05, 2.91, 19.8], [-5.08, 2.92, 23.32], [-6.32, 3.68, 23.28], [-2.49, 1.44, 6.6], [-1.23, 0.72, 6.6], [-1.26, 0.71, 9.92], [-2.51, 1.44, 9.92], [-2.5, 1.44, 13.29], [-1.25, 0.72, 13.29], [-1.25, 0.72, 16.52], [-2.5, 1.44, 16.52], [-2.55, 1.46, 19.76], [-1.3, 0.74, 19.78], [-1.4, 0.86, 23.0], [-2.66, 1.51, 22.66], [-3.74, 3.61, 6.6], [-2.49, 2.89, 6.6], [-2.51, 2.88, 9.92], [-3.76, 3.6, 9.92], [-3.75, 3.61, 13.29], [-2.5, 2.89, 13.29], [-2.5, 2.89, 16.52], [-3.75, 3.61, 16.52], [-3.8, 3.63, 19.77], [-2.55, 2.91, 19.73], [-2.65, 2.96, 22.66], [-3.87, 3.66, 22.91], [-4.99, 5.78, 6.6], [-3.74, 5.06, 6.6], [-3.76, 5.05, 9.92], [-5.01, 5.77, 9.92], [-5.0, 5.78, 13.29], [-3.75, 5.06, 13.29], [-3.75, 5.06, 16.52], [-5.0, 5.78, 16.52], [-5.05, 5.8, 19.81], [-3.8, 5.08, 19.8], [-3.9, 5.09, 23.17], [-5.15, 5.86, 23.34], [-6.24, -5.06, 6.6], [-7.49, 2.89, 6.6], [-7.52, 2.88, 9.92], [-6.27, -5.07, 9.92], [-6.26, -5.06, 13.29], [-7.51, 2.89, 13.29], [-7.51, 2.89, 16.52], [-6.26, -5.06, 16.52], [-6.3, -5.04, 19.78], [-7.55, 2.91, 19.82], [-7.64, 3.02, 23.48], [-6.38, -4.91, 23.08], [-1.23, 3.61, 6.6], [-6.24, -3.61, 6.6], [-6.27, -3.62, 9.92], [-1.26, 3.6, 9.92], [-1.25, 3.61, 13.29], [-6.26, -3.61, 13.29], [-6.26, -3.61, 16.52], [-1.25, 3.61, 16.52], [-1.3, 3.63, 19.74], [-6.3, -3.59, 19.76], [-6.4, -3.5, 22.76], [-1.41, 3.71, 22.6], [-2.49, 5.78, 6.6], [-7.49, -1.44, 6.6], [-7.52, -1.45, 9.92], [-2.51, 5.77, 9.92], [-2.5, 5.78, 13.29], [-7.51, -1.44, 13.29], [-7.51, -1.44, 16.52], [-2.5, 5.78, 16.52], [-2.55, 5.8, 19.79], [-7.55, -1.42, 19.75], [-7.71, -1.4, 23.03], [-2.71, 5.87, 23.21], [-1.23, -0.72, 6.6], [-2.49, 7.22, 6.6], [-2.51, 7.21, 9.92], [-1.26, -0.73, 9.92], [-1.25, -0.72, 13.29], [-2.5, 7.22, 13.29], [-2.5, 7.22, 16.52], [-1.25, -0.72, 16.52], [-1.29, -0.7, 19.81], [-2.55, 7.24, 19.83], [-2.68, 7.34, 23.54], [-1.42, -0.55, 23.23], [-6.06, 2.19, 38.25], [-6.48, 0.5, 36.95], [-7.73, 1.7, 35.65], [-6.06, 2.18, 33.2], [-6.48, 0.5, 31.91], [-7.73, 1.7, 30.62], [-6.07, 2.16, 28.17], [-6.46, 0.47, 26.94], [-7.73, 1.65, 25.64], [-0.23, 0.74, 38.25], [-3.14, 7.72, 36.95], [-1.89, 0.26, 35.65], [-0.22, 0.74, 33.2], [-3.14, 7.72, 31.91], [-1.89, 0.25, 30.62], [-0.25, 0.7, 28.16], [-3.15, 7.67, 26.91], [-1.86, 0.19, 25.62], [-3.14, 1.46, 38.25], [-3.56, -0.22, 36.95], [-4.81, 0.98, 35.65], [-3.14, 1.46, 33.2], [-3.56, -0.23, 31.91], [-4.81, 0.98, 30.62], [-3.15, 1.42, 28.15], [-3.56, -0.23, 26.84], [-4.84, 1.07, 25.6], [-4.4, -3.59, 38.25], [-7.31, 3.39, 36.95], [-6.06, -4.07, 35.65], [-4.39, -3.6, 33.2], [-7.31, 3.39, 31.91], [-6.06, -4.08, 30.62], [-4.41, -3.61, 28.14], [-7.35, 3.37, 26.92], [-6.11, -4.15, 25.59], [-1.06, 3.63, 38.25], [-1.47, 1.94, 36.95], [-2.72, 3.15, 35.65], [-1.06, 3.63, 33.2], [-1.47, 1.94, 31.91], [-2.73, 3.14, 30.62], [-1.06, 3.59, 28.13], [-1.5, 1.91, 26.87], [-2.77, 3.14, 25.63], [-3.98, 4.35, 38.25], [-4.39, 2.67, 36.95], [-5.64, 3.87, 35.65], [-3.98, 4.35, 33.2], [-4.39, 2.66, 31.91], [-5.64, 3.87, 30.62], [-3.99, 4.33, 28.13], [-4.41, 2.67, 26.91], [-5.76, 3.85, 25.58], [-5.23, -0.7, 38.25], [-5.65, -2.39, 36.95], [-6.9, -1.19, 35.65], [-5.23, -0.71, 33.2], [-5.64, -2.39, 31.91], [-6.9, -1.19, 30.62], [-5.21, -0.74, 28.14], [-5.63, -2.43, 26.84], [-6.81, -1.18, 25.62], [-1.89, 6.52, 38.25], [-2.31, 4.83, 36.95], [-3.56, 6.04, 35.65], [-1.89, 6.52, 33.2], [-2.31, 4.83, 31.91], [-3.56, 6.03, 30.62], [-1.89, 6.46, 28.17], [-2.29, 4.8, 26.87], [-3.47, 5.99, 25.55], [-2.31, -1.43, 38.25], [-5.23, 5.56, 36.95], [-3.98, -1.91, 35.65], [-2.31, -1.43, 33.2], [-5.23, 5.55, 31.91], [-3.98, -1.91, 30.62], [-2.32, -1.47, 28.13], [-5.23, 5.53, 26.82], [-3.95, -1.9, 25.54]], "largest_force_eV_per_A": 0.126}, "run_times": ["structure search with the learned potential PET-MAD and D3 (237 atoms): 1,312 s on 16 vCPUs (AMD EPYC).", "r²SCAN+rVV10 potentials and edges of a bulk crystal in our DFT code (4 atoms): 3 s on 16 vCPUs (AMD EPYC).", "HSE06 band edges of a bulk crystal in our DFT code (4 atoms): 4 s on 16 vCPUs (AMD EPYC).", "r²SCAN+rVV10 relaxation of a slab in our DFT code, 4 runs (81 to 237 atoms): 52 to 2,084 s each on 16 vCPUs (AMD EPYC, Intel Xeon).", "r²SCAN+rVV10 single point of a slab in our DFT code, 3 runs (81 to 237 atoms): 118 to 784 s each on 16 vCPUs (Intel Xeon)."]}